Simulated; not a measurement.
{"material": "Au2InGa2", "structure_type": "space group P6_3/mmc", "space_group": "P6_3/mmc (194)", "method": "Plane-wave PAW DFT, on a perfect, fully ordered crystal. r²SCAN, PBEsol and RPBE each relaxed it at 0 K within its space group, and searched its primitive cell for a lower electronic or magnetic state. Each keeps its own lattice. The main method is r²SCAN, whose lattice and moments any further method takes, with no such search. Spin–orbit coupling is left out unless it's named. The values are thermal means at 295 K over the interpolated bands' Fermi surface, of both spins. ρλ is the resistivity times the mean free path if every state has the same path, and at equal specularity and reflection a lower one usually means that walls and grain boundaries cost less. Its mean is that of the mean conductivity. The ballistic conductance is per area of the named plane. Sheets are counted in the double-zone scheme where the space group sticks bands together. A separate HSE06 run did search for a lower state, and the doubts give its result. These values have no lab check of their own.", "conventional_cell_by_method": {"r²SCAN": {"a_A": 4.2217, "c_A": 13.0581}, "PBEsol": {"a_A": 4.2113, "c_A": 12.9531}, "RPBE": {"a_A": 4.374, "c_A": 13.2251}}, "primitive_cell_in_r²SCAN": {"vectors_A": [[4.2217, 0.0, 0.0], [-2.1109, 3.6561, 0.0], [0.0, 0.0, 13.0581]], "fractional_sites": [["Au", 0.3333, 0.6667, 0.1378], ["Au", 0.6667, 0.3333, 0.6378], ["Au", 0.6667, 0.3333, 0.8622], ["Au", 0.3333, 0.6667, 0.3622], ["In", 0.0, 0.0, 0.25], ["In", 0.0, 0.0, 0.75], ["Ga", 0.3333, 0.6667, 0.5627], ["Ga", 0.6667, 0.3333, 0.0627], ["Ga", 0.6667, 0.3333, 0.4373], ["Ga", 0.3333, 0.6667, 0.9373]]}, "by_method": {"r²SCAN": {"rho_lambda_1e-16_ohm_m2": {"along a": 10.4, "along c": 19.5, "mean": 12.3}, "ballistic_conductance_1e15_S_m2": {"(0001)": 0.482, "(10-10)": 0.677, "(11-20)": 0.689, "(10-11)": 0.666, "mean over all planes": 0.611}, "area_of_both_spins_per_A2": 24.9, "mean_speed_1e5_m_s": 10.9, "states_per_eV_and_atom": 0.321}, "PBEsol": {"rho_lambda_1e-16_ohm_m2": {"along a": 10.2, "along c": 17.8, "mean": 11.9}, "ballistic_conductance_1e15_S_m2": {"(0001)": 0.505, "(10-10)": 0.687, "(11-20)": 0.698, "(10-11)": 0.678, "mean over all planes": 0.628}, "area_of_both_spins_per_A2": 25.6, "mean_speed_1e5_m_s": 10.2, "states_per_eV_and_atom": 0.36}, "RPBE": {"rho_lambda_1e-16_ohm_m2": {"along a": 11.0, "along c": 15.2, "mean": 12.1}, "ballistic_conductance_1e15_S_m2": {"(0001)": 0.53, "(10-10)": 0.648, "(11-20)": 0.662, "(10-11)": 0.646, "mean over all planes": 0.62}, "area_of_both_spins_per_A2": 25.3, "mean_speed_1e5_m_s": 9.38, "states_per_eV_and_atom": 0.409}, "r²SCAN with spin–orbit coupling": {"rho_lambda_1e-16_ohm_m2": {"along a": 10.6, "along c": 22.6, "mean": 12.9}, "ballistic_conductance_1e15_S_m2": {"(0001)": 0.429, "(10-10)": 0.655, "(11-20)": 0.668, "(10-11)": 0.642, "mean over all planes": 0.583}, "area_of_both_spins_per_A2": 23.8, "mean_speed_1e5_m_s": 10.3, "states_per_eV_and_atom": 0.32}, "LAK": {"rho_lambda_1e-16_ohm_m2": {"along a": 10.5, "along c": 20.4, "mean": 12.5}, "ballistic_conductance_1e15_S_m2": {"(0001)": 0.471, "(10-10)": 0.668, "(11-20)": 0.678, "(10-11)": 0.656, "mean over all planes": 0.599}, "area_of_both_spins_per_A2": 24.4, "mean_speed_1e5_m_s": 11.1, "states_per_eV_and_atom": 0.304}, "TASK": {"rho_lambda_1e-16_ohm_m2": {"along a": 10.4, "along c": 20.2, "mean": 12.4}, "ballistic_conductance_1e15_S_m2": {"(0001)": 0.473, "(10-10)": 0.673, "(11-20)": 0.685, "(10-11)": 0.661, "mean over all planes": 0.605}, "area_of_both_spins_per_A2": 24.7, "mean_speed_1e5_m_s": 11.7, "states_per_eV_and_atom": 0.294}, "HSE06": {"rho_lambda_1e-16_ohm_m2": {"along a": 10.2, "along c": 19.9, "mean": 12.2}, "ballistic_conductance_1e15_S_m2": {"(0001)": 0.481, "(10-10)": 0.687, "(11-20)": 0.698, "(10-11)": 0.674, "mean over all planes": 0.617}, "area_of_both_spins_per_A2": 25.1, "mean_speed_1e5_m_s": 12.2, "states_per_eV_and_atom": 0.283}}, "mean_rho_lambda": {"range_across_methods_as_percent_of_their_mean": 7.5, "over_copper's_in_the_same_functional": {"r²SCAN": 1.87, "PBEsol": 1.83, "RPBE": 1.75, "r²SCAN with spin–orbit coupling": 1.95, "LAK": 1.9, "TASK": 1.89, "HSE06": 1.85}}, "sheets_in_r²SCAN_at_0_K_with_at_least_1_percent_of_the_area": [{"copies": 1, "form": "open", "percent_of_the_area": 37.0, "mean_speed_1e5_m_s": 10.8}, {"copies": 1, "form": "open", "percent_of_the_area": 21.0, "mean_speed_1e5_m_s": 12.3}, {"copies": 2, "form": "open", "percent_of_the_area": 31.0, "mean_speed_1e5_m_s": 8.92}, {"copies": 1, "form": "open", "percent_of_the_area": 11.0, "mean_speed_1e5_m_s": 13.9}], "percent_of_the_projected_states_within_0.1_eV_of_the_Fermi_level_in_r²SCAN": {"Au s": 3, "Au p": 5, "Au d": 11, "In s": 5, "In p": 21, "Ga s": 10, "Ga p": 45}, "notes_on_the_results": {"doubts": ["In HSE06 the program warned of a possible lower state, with a gap or unpaired spins, though true metals can get that warning too. A search of the primitive cell found none."]}, "run_times": ["r²SCAN relaxation of the crystal, with a search for lower electronic states, in the DFT code (10 atoms): 94 s on 32 vCPUs (AMD EPYC).", "PBEsol relaxation of the crystal, with a search for lower electronic states, in the DFT code (10 atoms): 67 s on 32 vCPUs (AMD EPYC).", "RPBE relaxation of the crystal, with a search for lower electronic states, in the DFT code (10 atoms): 66 s on 32 vCPUs (AMD EPYC 9755).", "r²SCAN Fermi surface, in the DFT code (10 atoms): 22 s on 16 vCPUs (AMD EPYC).", "PBEsol Fermi surface, in the DFT code (10 atoms): 13 s on 16 vCPUs (AMD EPYC).", "RPBE Fermi surface, in the DFT code (10 atoms): 13 s on 16 vCPUs (AMD EPYC).", "r²SCAN with spin–orbit coupling Fermi surface, in the DFT code (10 atoms): 92 s on 16 vCPUs (Intel Xeon).", "LAK Fermi surface, in the DFT code (10 atoms): 42 s on 16 vCPUs (Intel Xeon).", "TASK Fermi surface, in the DFT code (10 atoms): 29 s on 16 vCPUs (Intel Xeon 6975P-C).", "HSE06 Fermi surface, in the DFT code (10 atoms): 108 s on 16 vCPUs (Intel Xeon).", "HSE06 Fermi surface after a search for lower electronic states, in the DFT code (10 atoms): 213 s on 16 vCPUs (AMD EPYC)."]}